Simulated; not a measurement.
{"reaction": "WH3Br2 + H2 → WH4Br + HBr", "what": "Hydrogenolysis in the gas: one H of H2 takes the place of Br on W, and that leaves with the other.", "about": "One reaction of two uncharged molecules in the gas. The first is a precursor for atomic layer or chemical vapour deposition, a fragment of one or the product of its earlier exchanges, and the other a co-reactant, etchant, by-product or radical that it may meet. Such reactions run where doses overlap, and are only analogues of those on a surface. The reaction was listed by rule, so the same pair may react faster in another way, and its molecules may never have been made. Each is taken as a monomer, though some, such as BH3 and many of Al's, dimerise. Formulas show which atoms are joined, and no multiple bonds.", "method": {"program": "PySCF 2.15.1, in Gaussian basis sets with density fitting. Elements beyond Kr have scalar-relativistic core potentials, and lighter ones no relativity.", "search": "The learned potential OrbMol-v2 searched each molecule's shapes, conformers and spins. It sought the path from random guesses with the bonds half made, and by drawing the free molecules together, and followed each saddle down on both sides. Isomers of one complex are taken to interconvert freely.", "structures": "The lowest few forms of each molecule and the lowest path's saddles were relaxed in ωB97X-D3(BJ), in def2-TZVP with def2-SVP on C and H. So were that path's intermediates, and the reactants' complex and the deepest one where the potential binds them by over 34 kJ/mol, in one whole spin. That functional also gave the harmonic vibrations (by finite differences), the dipoles, the Mayer bond orders and the Hirshfeld charges, whose free atoms are spherical, spin-restricted Hartree–Fock ones.", "energies": "Single points on those structures in def2-TZVPD, with no counterpoise correction. ωB97M-V is the main method, and each molecule has the spin that is lowest in it. Open shells are unrestricted, and so is a singlet saddle, pair's complex or molecule with a partly filled d shell, where ωB97X-D3(BJ) finds that lower. Those states were tested for stability only in that functional, from which the others start. The d⁰ molecules of Cr, Ru and Os were tested too, unless a doubt says otherwise, but are taken as open shells only where all four functionals prefer that by 8 kJ/mol or more, since exact exchange favours it. Other singlet molecules are restricted and untested. r²SCAN has no exact exchange, and usually puts barriers too low. Spin–orbit coupling is left out, but for the levels of free O, OH and halogen atoms, which are from separate first-order PBE0 runs in our DFT code.", "CCSD(T)": "On restricted Hartree–Fock orbitals with a frozen core, in def2-TZVPP, plus MP2's change on going to def2-QZVPP. It isn't extrapolated to a complete basis. Transition metals' outer s and p shells, and the d shells of Ga to Br and In to I, are correlated in these valence bases with no counterpoise correction, which overbinds their saddles and complexes (by up to 26 kJ/mol, or 39%, in a few tests in MP2).", "thermal_terms": "Ideal gases at 1 bar, of rigid rotors with unscaled harmonic vibrations, each in one conformer. The entropy of modes under about 100 cm⁻¹ is damped by Grimme's formula. All the methods share these terms.", "rates": "Transition-state theory from the free reactants over each saddle, with Eckart's tunnelling. That is in series with their meeting, as hard spheres 5 Å across, and with the products' parting, by detailed balance with such a meeting (or for a single product, with its falling apart at kT/h). They're forward rates, in the limit of high pressure, with any complex in a steady state. An error of 10 kJ/mol changes one eightfold at 300 °C. The shared entropies' error can be tenfold too, and isn't in the spread."}, "known_errors": ["Against measurements on small molecules, ωB97M-V missed three of our five marks. Its reaction enthalpies are off by 7 kJ/mol on average (8%) in 27 cases with no transition metal, which passed, and by 20 (24%) in 14 with one, which missed. Its 16 rates of abstraction are off threefold on average, which passed. Its 12 other rates are off twentyfold, and their changes between like cases by 106%, which missed. The worst are its only two of transition metals: Ti(NMe2)4 with NH3 is ten million times too slow, for no known reason, and Fe(CO)4 with H2, which changes spin, 20,000 times too fast. Its 20 activation energies are off by 7 kJ/mol (42%), which missed. In that order CCSD(T), which lacks that Ti case, is off by 6%, 16%, elevenfold, eightfold and 21%. Four more cases have no calculated rate. Nearly all the rates are of silanes and germanes, and none is of Mo, W, Ru, Rh or Ir, nor of an exchange between centres, a silylation, an addition to an oxo or a transfer of O.", "In 47 random cases with a rate, most of them small, a separate search from other random starts gave one over ten times higher in 1 (2%), by 300,000 times, and over ten times lower in 2.", "DFT refines only the potential's lowest saddle for a stage, unless that fails. "], "molecules": {"WH3Br2": {"spin": "doublet", "reacting_bonds": ["W–Br 2.37 Å, order 1.20"], "charges_e": ["W +0.35"], "dipole_D": 0.26, "symmetry_number": 2}, "H2": {"spin": "singlet", "reacting_bonds": ["H–H 0.76 Å, order 1.00"], "dipole_D": 0.0, "symmetry_number": 2}, "WH4Br": {"spin": "doublet", "reacting_bonds": ["W–H 1.68 Å, order 0.95"], "charges_e": ["W +0.39"], "dipole_D": 0.77, "symmetry_number": 1}, "HBr": {"spin": "singlet", "reacting_bonds": ["H–Br 1.42 Å, order 0.99"], "dipole_D": 0.95, "symmetry_number": 1}}, "reaction_enthalpy_at_298_K_kJ_mol": {"ωB97M-V": 142.0, "PW6B95-D3(BJ)": 152.6, "PBE0-D3(BJ)": 146.8, "r²SCAN-D4": 153.2, "CCSD(T)": 151.5, "range": "11.2 kJ/mol, 8% of their mean size", "signs": "agree"}, "of_which_zero_point_kJ_mol": 3.8, "reaction_entropy_at_298_K_J_mol_K": 30.0, "ωB97M-V_reaction_free_energy_at_1_bar_kJ_mol": {"100 °C": 130.6, "200 °C": 127.4, "300 °C": 124.4, "400 °C": 121.4}, "paths": [{"whole_spin": "doublet", "tries": 64, "path": "The lowest found. A lower one may exist.", "stages": [{"no_barrier": "On the potential the free products can fall together into the reactants' complex with no barrier. ωB97X-D3(BJ) single points at 19 places on that approach, from +5 to -193 kJ/mol over those molecules in their lowest spins, show none over 4 kJ/mol, though one between two of them wouldn't show, and that functional and basis tend to bind more than ωB97M-V does."}], "lowest_complexes_found": [{"what": "the products' complex", "enthalpy_over_the_free_reactants_at_298_K_kJ_mol": {"ωB97M-V": 106.0, "PW6B95-D3(BJ)": 112.3, "PBE0-D3(BJ)": 103.6, "r²SCAN-D4": 114.0, "range": "10.4 kJ/mol, 10% of their mean size", "signs": "agree"}, "entropy_at_298_K_J_mol_K": -107.0, "parting": ["W–Br 2.72 Å, order 0.44", "H–H 3.76 Å, order 0.00"], "forming": ["W–H 1.71 Å, order 0.94", "H–Br 1.43 Å, order 0.95"], "charge_on_the_first_reactants_atoms_e": -0.02, "spin_on_them": 0.99}]}], "rates": {"no_saddle": "The methods enter only by the reaction's free energy, so their agreement says nothing of the rate's error.", "°C": [100, 200, 300, 400], "log10_rate_constant_cm3_per_molecule_and_s": {"ωB97M-V": [-27.8, -23.6, -20.8, -18.8], "PW6B95-D3(BJ)": [-29.3, -24.7, -21.8, -19.7], "PBE0-D3(BJ)": [-28.5, -24.1, -21.2, -19.2], "r²SCAN-D4": [-29.4, -24.8, -21.8, -19.7], "CCSD(T)": [-29.2, -24.6, -21.7, -19.6], "range": [1.6, 1.2, 1.0, 0.9]}, "ωB97M-V_log10_chance_per_collision": [-19.0, -14.8, -12.1, -10.2], "ωB97M-V_limited_at_300_°C_by": "the products' parting, so this is only a ceiling, and the need to line up can make the real rate far lower"}, "doubts": ["An open 5d shell has strong spin–orbit coupling, which is left out, and can move these energies by tens of kJ/mol."], "run_times": ["search over shapes, conformers and spins, with the learned potential OrbMol-v2, 4 runs (2 to 6 atoms): 12 to 19 s each on 4 vCPUs (AMD EPYC, Intel Xeon).", "ωB97X-D3(BJ) relaxations and vibrations, and single points in four functionals, in PySCF, 4 runs (6 atoms): 259 to 590 s each on 16 vCPUs (AMD EPYC).", "search for forms with the ligands in other places, with the learned potential OrbMol-v2, 2 runs (6 atoms): 25 to 27 s each on 4 vCPUs (AMD EPYC, Intel Xeon).", "ωB97X-D3(BJ) relaxations and vibrations, and single points in four functionals, in PySCF, 2 runs (2 atoms): 8 to 10 s each on 4 vCPUs (AMD EPYC).", "search for a reaction's path, with the learned potential OrbMol-v2 (8 atoms): 81 s on 16 vCPUs (Intel Xeon).", "ωB97X-D3(BJ) single points along a path, in PySCF (8 atoms): 396 s on 8 vCPUs (Intel Xeon).", "ωB97X-D3(BJ) relaxation of a complex, its vibrations, and single points in four functionals, in PySCF (8 atoms): 588 s on 8 vCPUs (Intel Xeon).", "CCSD(T) in a triple-zeta basis, and MP2 in that and a quadruple-zeta one, in PySCF (6 atoms): 1,275 s on 16 vCPUs (AMD EPYC).", "CCSD(T) in a triple-zeta basis, and MP2 in that and a quadruple-zeta one, in PySCF, 2 runs (2 atoms): 4 to 6 s each on 4 vCPUs (AMD EPYC).", "CCSD(T) in a triple-zeta basis, and MP2 in that and a quadruple-zeta one, in PySCF (6 atoms): 270 s on 8 vCPUs (AMD EPYC)."]}